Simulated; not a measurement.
{"subject": "Diffusion of Ag along the (11-21)[1-100] symmetric tilt boundary of Ru (hcp)", "series": ["Solutes and the host's own atoms diffusing along the (11-21)[1-100] symmetric tilt boundary of Ru (hcp), in which the moving element changes", "Diffusion of Ag along grain boundaries of Ru (hcp), in which the boundary changes", "Diffusion of Ag along the (11-21)[1-100] symmetric tilt boundary of metals, in which the host changes"], "method": "Plane-wave PAW r²SCAN, at a cutoff of 450 eV, with no spin–orbit coupling, zero-point energy, tunnelling or entropy. The periodic cell has 160 sites and one defect, 9.4 Å from its images. Its size is fixed, as are the atoms at its second boundary, 12.9 Å away. The perfect crystal's cell has 96 sites, and meshes that are about as dense. A learned potential proposed the defect's forms and the hops between them, some of several atoms at once, within about 4.5 Å of the boundary. An optimiser of ours then relaxed on r²SCAN's forces the forms that might be lowest, and the forms and saddles of the lowest routes, aiming at 0.03 eV/Å, on 5 k-points and with a Gaussian smearing of 0.25 eV. Those runs had no spin. It passed by those of the host's hops that the potential, corrected by the case's DFT results, put about 0.3 eV or more under their route's top. Hops in which atoms pass from site to site in a ring round the cell were left out. Each relaxed hop was traced from end to end, in steps that move no atom by more than about 1 Å, so a short one may have no points but its ends and its top. No frequencies were calculated. Each energy is a single point on 29 k-points, with a search for lower electronic states, extrapolated from a smearing of 0.15 eV. There the program solves a few k-points and interpolates to the rest, and the search's trials take a coarser mesh. The other methods are such single points on r²SCAN's deciding structures, on 29 k-points, scaled to their own volume of Ru: PBEsol (360 eV, lengths × 0.9954) and RPBE (360 eV, lengths × 1.0116). Lengths, charges and moments are r²SCAN's. A route is a chain of hops that carries Ag on without end, at least partly along the named direction, and its migration barrier is its highest point over that defect's lowest form. A guest and its vacancy or extra atom travel together, within about half the cell's width, so routes on which they part are left out. Each activation energy counts from the lowest state in its own cell, so where the boundary binds the mover it can have a higher one than the crystal and still carry more. An activation energy adds the cost of forming that defect from the lowest state of Ag in the same cell, with the host's atoms taken from or given to the perfect crystal.", "known_errors": "In random cases without a gap, a second search, twice as hard and on another potential, changed the easiest direction's value by 0.03 eV on average (2% of the mean value), and by over 0.1 eV in 4 of 32, and the other direction's by 0.02 eV on average (1% of the mean value), and by over 0.1 eV in 3 of 32. In tests, mostly of metals' grain boundaries, a new search in a cell of about twice the area changed the easiest direction's value by 0.15 eV on average (8% of the mean value), and by over 0.1 eV in 7 of 12, and the other direction's by 0.13 eV on average (6% of the mean value), and by over 0.1 eV in 3 of 11. One ordered boundary or interface at 0 K isn't a real one, which is more disordered and has many routes.", "lab_check": "This sort missed its lab check, of activation energies in metals. Differences between guests in one metal were off by 0.41 eV, or 148% of their measured size. Differences between metals' self-diffusion were off by 0.50 eV, or 54% of their measured size. Most guests' measurements are of the triple product, which includes segregation, and were compared with the route's top over the guest in the perfect crystal. The median of three of our higher-energy boundaries stood for a polycrystal. Each was taken in its easiest direction, though a real polycrystal needs the harder ones too.", "clean_boundary": {"method": "r²SCAN", "crystal": "hcp", "disorientation_deg": 35.21, "energy_J_m2": 0.995, "excess_volume_A": 0.05, "work_of_separation_J_m2": 6.13, "roomiest_hole_radius_A": 1.89, "roomiest_hole_radius_in_the_bulk_A": 1.89, "repeat_in_coincidence_cells": 1, "found_by": "A search of 2,897 trials on interatomic potentials, ranked by the learned PET-MAD, varied the grains' slide, the boundary's number of atoms and its repeat, at the crystal's composition. r²SCAN relaxed the lowest candidates, and this is the lowest of those that ended soundly, or the simplest that ties with it."}, "in_the_perfect_crystal": [{"defect": "Ag on a site", "searched": {"PET-MAD": {"starts": 5, "forms": 1}, "r²SCAN": {"forms": 1}}, "forms": [{"form": "A", "Ag": {"neighbours_A": {"Ru": [2.69, 2.7, 2.7, 2.7, 2.7, 2.7, 2.74, 2.74, 2.74, 2.74, 2.74, 2.74]}, "next_atom_beyond_those_A": 3.77, "Voronoi_volume_A3": 14.2, "from_the_nearest_Ru_site_A": 0.0, "Bader_charge_e": -0.12}, "over_the_lowest_form_eV": {"r²SCAN": 0.0}}], "lowest_form_over_the_lowest_state_of_Ag_here_eV": {"r²SCAN": 0.0, "PBEsol": 0.0, "RPBE": 0.0}}, {"defect": "Ag in place of Ru, with one Ru vacancy", "searched": {"PET-MAD": {"starts": 40, "forms": 11, "paths": 35}, "r²SCAN": {"forms": 4, "paths": 3, "further_tops_looked_at": 1}}, "forms": [{"form": "A", "Ag": {"neighbours_A": {"Ru": [2.65, 2.66, 2.69, 2.69, 2.72, 2.74, 2.74, 2.76, 2.77, 2.78, 2.78]}, "next_atom_beyond_those_A": 3.7, "Voronoi_volume_A3": 15.6, "from_the_nearest_Ru_site_A": 0.11, "Bader_charge_e": -0.11}, "emptiest_Ru_site_before_it_was_emptied": {"neighbours_A": {"Ru": [2.64, 2.64, 2.64, 2.64, 2.64, 2.64, 2.7, 2.7, 2.7, 2.7, 2.7, 2.7]}, "next_atom_beyond_those_A": 3.78, "Voronoi_volume_A3": 13.5}, "nearest_atom_to_that_site_now_A": 2.54, "Ag_to_that_A": 2.54, "over_the_lowest_form_eV": {"r²SCAN": 0.0}}, {"form": "B", "Ag": {"neighbours_A": {"Ru": [2.67, 2.67, 2.69, 2.69, 2.7, 2.71, 2.73, 2.73, 2.77, 2.78, 2.86]}, "next_atom_beyond_those_A": 3.69, "Voronoi_volume_A3": 15.5, "from_the_nearest_Ru_site_A": 0.09, "Bader_charge_e": -0.12}, "emptiest_Ru_site_before_it_was_emptied": {"neighbours_A": {"Ru": [2.64, 2.64, 2.64, 2.64, 2.64, 2.64, 2.7, 2.7, 2.7, 2.7, 2.7, 2.7]}, "next_atom_beyond_those_A": 3.78, "Voronoi_volume_A3": 13.5}, "nearest_atom_to_that_site_now_A": 2.61, "Ag_to_that_A": 2.61, "over_the_lowest_form_eV": {"r²SCAN": 0.02}}, {"form": "C", "Ag": {"neighbours_A": {"Ru": [2.69, 2.69, 2.7, 2.7, 2.7, 2.7, 2.74, 2.74, 2.74, 2.74, 2.75, 2.75]}, "next_atom_beyond_those_A": 3.77, "Voronoi_volume_A3": 14.2, "from_the_nearest_Ru_site_A": 0.0, "Bader_charge_e": -0.11}, "emptiest_Ru_site_before_it_was_emptied": {"neighbours_A": {"Ru": [2.64, 2.64, 2.64, 2.64, 2.64, 2.64, 2.7, 2.7, 2.7, 2.7, 2.7, 2.7]}, "next_atom_beyond_those_A": 3.78, "Voronoi_volume_A3": 13.5}, "nearest_atom_to_that_site_now_A": 2.61, "Ag_to_that_A": 4.68, "over_the_lowest_form_eV": {"r²SCAN": 0.35}}], "lowest_form_over_the_lowest_state_of_Ag_here_eV": {"r²SCAN": 2.43, "PBEsol": 2.66, "RPBE": 2.27}, "main_hops": [{"hop": 1, "between_forms": ["B", "B"], "atoms_that_move_A": [["Ag", 2.52]], "Ag_at_the_top": {"neighbours_A": {"Ru": [2.46, 2.51, 2.51, 2.6, 2.87, 2.87, 2.88, 2.88]}, "next_atom_beyond_those_A": 3.48, "Voronoi_volume_A3": 17.5, "Bader_charge_e": -0.04}, "top_over_its_two_ends_eV": {"r²SCAN": [1.4, 1.4]}, "top_over_the_lowest_form_eV": {"r²SCAN": 1.42}}, {"hop": 2, "between_forms": ["B", "B"], "atoms_that_move_A": [["Ru", 2.76]], "Ru_at_the_top": {"neighbours_A": {"Ru": [2.35, 2.47, 2.47, 2.79, 2.8, 2.8, 2.8], "Ag": [2.6]}, "next_atom_beyond_those_A": 3.45, "Voronoi_volume_A3": 16.8, "Bader_charge_e": 0.1}, "top_over_its_two_ends_eV": {"r²SCAN": [2.23, 2.23]}, "top_over_the_lowest_form_eV": {"r²SCAN": 2.25}}, {"hop": 3, "between_forms": ["B", "C"], "atoms_that_move_A": [["Ru", 2.63]], "Ru_at_the_top": {"neighbours_A": {"Ru": [2.4, 2.44, 2.44, 2.54, 2.8, 2.8, 2.83, 2.83]}, "next_atom_beyond_those_A": 3.46, "Voronoi_volume_A3": 16.8, "Bader_charge_e": 0.08}, "top_over_its_two_ends_eV": {"r²SCAN": [2.34, 2.01]}, "top_over_the_lowest_form_eV": {"r²SCAN": 2.36}}], "lowest_route_in_any_direction": {"hops_in_a_repeat": 5, "repeat_A": 2.7, "highest_hop": 3, "migration_barrier_eV": {"r²SCAN": 2.36, "PBEsol": 2.45, "RPBE": 2.17}}}, {"defect": "Ag as an interstitial, or on a site beside an interstitial Ru atom", "not_calculated": "The learned potential put this defect's forms, and any routes that it found, over 1 eV above another's."}], "at_the_boundary": [{"defect": "Ag on a site", "searched": {"PET-MAD": {"starts": 23, "forms": 7}, "r²SCAN": {"forms": 5}}, "forms": [{"form": "A", "Ag": {"height_A": 0.67, "neighbours_A": {"Ru": [2.6, 2.63, 2.64, 2.69, 2.72, 2.72, 2.72, 2.74, 2.75, 2.83, 2.95, 3.06, 3.37]}, "next_atom_beyond_those_A": 3.73, "Voronoi_volume_A3": 14.5, "from_the_nearest_Ru_site_A": 0.07, "Bader_charge_e": -0.12}, "over_the_lowest_form_eV": {"r²SCAN": 0.0}}, {"form": "B", "Ag": {"height_A": 0.0, "neighbours_A": {"Ru": [2.63, 2.63, 2.66, 2.66, 2.67, 2.67, 2.76, 2.76, 2.82, 2.82, 2.91, 2.91]}, "next_atom_beyond_those_A": 3.62, "Voronoi_volume_A3": 14.4, "from_the_nearest_Ru_site_A": 0.01, "Bader_charge_e": -0.14}, "over_the_lowest_form_eV": {"r²SCAN": 0.06}}], "lowest_form_over_the_lowest_state_of_Ag_here_eV": {"r²SCAN": 0.0, "PBEsol": 0.0, "RPBE": 0.0}}, {"defect": "Ag in place of Ru, with one Ru vacancy", "searched": {"PET-MAD": {"starts": 267, "forms": 238, "paths": 623}, "r²SCAN": {"forms": 32, "paths": 30, "further_tops_looked_at": 25}}, "forms": [{"form": "A", "Ag": {"height_A": 0.69, "neighbours_A": {"Ru": [2.62, 2.65, 2.68, 2.7, 2.71, 2.75, 2.8, 2.83, 2.84, 2.99, 3.01]}, "next_atom_beyond_those_A": 3.56, "Voronoi_volume_A3": 16.6, "from_the_nearest_Ru_site_A": 0.33, "Bader_charge_e": -0.09}, "emptiest_Ru_site_before_it_was_emptied": {"height_A": 1.34, "neighbours_A": {"Ru": [2.57, 2.58, 2.58, 2.63, 2.67, 2.67, 2.68, 2.69, 2.69, 2.7, 2.85, 3.11]}, "next_atom_beyond_those_A": 3.41, "Voronoi_volume_A3": 13.7}, "nearest_atom_to_that_site_now_A": 2.27, "Ag_to_that_A": 2.27, "over_the_lowest_form_eV": {"r²SCAN": 0.0}}, {"form": "B", "Ag": {"height_A": 1.23, "neighbours_A": {"Ru": [2.63, 2.64, 2.66, 2.7, 2.71, 2.76, 2.8, 2.86, 2.89, 2.9, 2.98]}, "next_atom_beyond_those_A": 3.46, "Voronoi_volume_A3": 16.5, "from_the_nearest_Ru_site_A": 0.29, "Bader_charge_e": -0.08}, "emptiest_Ru_site_before_it_was_emptied": {"height_A": 0.72, "neighbours_A": {"Ru": [2.52, 2.57, 2.61, 2.64, 2.65, 2.65, 2.66, 2.67, 2.7, 2.72, 2.99, 3.11]}, "next_atom_beyond_those_A": 3.41, "Voronoi_volume_A3": 13.7}, "nearest_atom_to_that_site_now_A": 2.29, "Ag_to_that_A": 2.29, "over_the_lowest_form_eV": {"r²SCAN": 0.03}}, {"form": "C", "Ag": {"height_A": 1.91, "neighbours_A": {"Ru": [2.64, 2.65, 2.68, 2.69, 2.71, 2.76, 2.76, 2.78, 2.8, 2.84, 2.92]}, "next_atom_beyond_those_A": 3.43, "Voronoi_volume_A3": 15.7, "from_the_nearest_Ru_site_A": 0.12, "Bader_charge_e": -0.11}, "emptiest_Ru_site_before_it_was_emptied": {"height_A": 1.34, "neighbours_A": {"Ru": [2.57, 2.58, 2.58, 2.63, 2.67, 2.67, 2.68, 2.69, 2.69, 2.7, 2.85, 3.11]}, "next_atom_beyond_those_A": 3.41, "Voronoi_volume_A3": 13.7}, "nearest_atom_to_that_site_now_A": 2.43, "Ag_to_that_A": 2.55, "over_the_lowest_form_eV": {"r²SCAN": 0.36}}, {"form": "D", "Ag": {"height_A": 0.66, "neighbours_A": {"Ru": [2.58, 2.62, 2.65, 2.67, 2.69, 2.71, 2.72, 2.73, 2.73, 2.87, 2.99, 3.04]}, "next_atom_beyond_those_A": 3.37, "Voronoi_volume_A3": 14.4, "from_the_nearest_Ru_site_A": 0.07, "Bader_charge_e": -0.12}, "emptiest_Ru_site_before_it_was_emptied": {"height_A": 0.72, "neighbours_A": {"Ru": [2.52, 2.57, 2.61, 2.64, 2.65, 2.65, 2.66, 2.67, 2.7, 2.72, 2.99, 3.11]}, "next_atom_beyond_those_A": 3.41, "Voronoi_volume_A3": 13.7}, "nearest_atom_to_that_site_now_A": 2.34, "Ag_to_that_A": 4.64, "over_the_lowest_form_eV": {"r²SCAN": 0.37}}, {"form": "E", "Ag": {"height_A": 1.77, "neighbours_A": {"Ru": [2.63, 2.64, 2.68, 2.71, 2.75, 2.77, 2.77, 2.79, 2.8, 2.86, 2.91]}, "next_atom_beyond_those_A": 3.49, "Voronoi_volume_A3": 16.1, "from_the_nearest_Ru_site_A": 0.18, "Bader_charge_e": -0.1}, "emptiest_Ru_site_before_it_was_emptied": {"height_A": 0.72, "neighbours_A": {"Ru": [2.52, 2.57, 2.61, 2.64, 2.65, 2.65, 2.66, 2.67, 2.7, 2.72, 2.99, 3.11]}, "next_atom_beyond_those_A": 3.41, "Voronoi_volume_A3": 13.7}, "nearest_atom_to_that_site_now_A": 2.43, "Ag_to_that_A": 2.54, "over_the_lowest_form_eV": {"r²SCAN": 0.4}}, {"form": "F", "Ag": {"height_A": 0.42, "neighbours_A": {"Ru": [2.58, 2.61, 2.67, 2.73, 2.76, 2.78, 2.79, 2.85, 2.93, 2.94, 3.02, 3.09]}, "next_atom_beyond_those_A": 3.65, "Voronoi_volume_A3": 16.3, "from_the_nearest_Ru_site_A": 0.31, "Bader_charge_e": -0.1}, "emptiest_Ru_site_before_it_was_emptied": {"height_A": 1.94, "neighbours_A": {"Ru": [2.58, 2.62, 2.65, 2.65, 2.66, 2.67, 2.68, 2.7, 2.72, 2.72, 2.74, 2.78]}, "next_atom_beyond_those_A": 3.63, "Voronoi_volume_A3": 13.6}, "nearest_atom_to_that_site_now_A": 2.39, "Ag_to_that_A": 2.41, "over_the_lowest_form_eV": {"r²SCAN": 0.5}}, {"form": "G", "Ag": {"height_A": 0.66, "neighbours_A": {"Ru": [2.63, 2.64, 2.65, 2.7, 2.71, 2.71, 2.73, 2.73, 2.76, 2.81, 2.93, 3.01]}, "next_atom_beyond_those_A": 3.43, "Voronoi_volume_A3": 14.5, "from_the_nearest_Ru_site_A": 0.08, "Bader_charge_e": -0.13}, "emptiest_Ru_site_before_it_was_emptied": {"height_A": 0.0, "neighbours_A": {"Ru": [2.58, 2.58, 2.61, 2.61, 2.65, 2.65, 2.71, 2.71, 2.78, 2.78, 2.85, 2.85]}, "next_atom_beyond_those_A": 3.63, "Voronoi_volume_A3": 13.7}, "nearest_atom_to_that_site_now_A": 2.43, "Ag_to_that_A": 4.1, "over_the_lowest_form_eV": {"r²SCAN": 0.57}}, {"form": "H", "Ag": {"height_A": 1.91, "neighbours_A": {"Ru": [2.67, 2.67, 2.69, 2.7, 2.72, 2.72, 2.73, 2.74, 2.78, 2.78, 2.8, 2.84]}, "next_atom_beyond_those_A": 3.62, "Voronoi_volume_A3": 14.4, "from_the_nearest_Ru_site_A": 0.05, "Bader_charge_e": -0.12}, "emptiest_Ru_site_before_it_was_emptied": {"height_A": 1.34, "neighbours_A": {"Ru": [2.57, 2.58, 2.58, 2.63, 2.67, 2.67, 2.68, 2.69, 2.69, 2.7, 2.85, 3.11]}, "next_atom_beyond_those_A": 3.41, "Voronoi_volume_A3": 13.7}, "nearest_atom_to_that_site_now_A": 2.44, "Ag_to_that_A": 4.25, "over_the_lowest_form_eV": {"r²SCAN": 0.74}}], "lowest_form_over_the_lowest_state_of_Ag_here_eV": {"r²SCAN": 1.49, "PBEsol": 1.7, "RPBE": 1.39}, "main_hops": [{"hop": 1, "between_forms": ["E", "F"], "atoms_that_move_A": [["Ag", 2.23]], "Ag_at_the_top": {"height_A": 0.72, "neighbours_A": {"Ru": [2.52, 2.57, 2.61, 2.66, 2.7, 2.81, 2.89, 3.1]}, "next_atom_beyond_those_A": 3.19, "Voronoi_volume_A3": 17.6, "Bader_charge_e": -0.04}, "top_over_its_two_ends_eV": {"r²SCAN": [0.61, 0.51]}, "top_over_the_lowest_form_eV": {"r²SCAN": 1.01}}, {"hop": 2, "between_forms": ["one that isn't listed", "G"], "atoms_that_move_A": [["Ru", 2.3]], "Ru_at_the_top": {"height_A": 0.73, "neighbours_A": {"Ru": [2.5, 2.53, 2.58, 2.58, 2.74, 2.86, 2.88, 2.91]}, "next_atom_beyond_those_A": 3.19, "Voronoi_volume_A3": 17.2, "Bader_charge_e": 0.07}, "top_over_the_lowest_form_eV": {"r²SCAN": 1.68}}, {"hop": 3, "between_forms": ["F", "one that isn't listed"], "atoms_that_move_A": [["Ru", 2.39]], "Ru_at_the_top": {"height_A": 1.67, "neighbours_A": {"Ru": [2.43, 2.45, 2.69, 2.7, 2.89, 3.02, 3.03], "Ag": [2.65]}, "next_atom_beyond_those_A": 3.08, "Voronoi_volume_A3": 17.0, "Bader_charge_e": 0.04}, "top_over_the_lowest_form_eV": {"r²SCAN": 1.69}}, {"hop": 4, "between_forms": ["one that isn't listed", "one that isn't listed"], "atoms_that_move_A": [["Ru", 2.41]], "Ru_at_the_top": {"height_A": 0.24, "neighbours_A": {"Ru": [2.39, 2.48, 2.53, 2.56, 2.75, 3.01, 3.04]}, "next_atom_beyond_those_A": 3.05, "Voronoi_volume_A3": 16.6, "Bader_charge_e": 0.06}, "top_over_the_lowest_form_eV": {"r²SCAN": 1.69}}, {"hop": 5, "between_forms": ["one that isn't listed", "one that isn't listed"], "atoms_that_move_A": [["Ru", 2.41]], "Ru_at_the_top": {"height_A": 0.26, "neighbours_A": {"Ru": [2.4, 2.46, 2.55, 2.58, 2.73, 3.0, 3.01, 3.02]}, "next_atom_beyond_those_A": 3.25, "Voronoi_volume_A3": 17.0, "Bader_charge_e": 0.05}, "top_over_the_lowest_form_eV": {"r²SCAN": 1.7}}, {"hop": 6, "between_forms": ["one that isn't listed", "one that isn't listed"], "atoms_that_move_A": [["Ru", 2.42]], "Ru_at_the_top": {"height_A": 1.06, "neighbours_A": {"Ru": [2.4, 2.45, 2.67, 2.8, 2.85, 2.96], "Ag": [2.62]}, "next_atom_beyond_those_A": 3.07, "Voronoi_volume_A3": 17.1, "Bader_charge_e": 0.05}, "top_over_the_lowest_form_eV": {"r²SCAN": 1.72}}, {"hop": 7, "between_forms": ["C", "H"], "atoms_that_move_A": [["Ru", 2.53]], "Ru_at_the_top": {"height_A": 0.02, "neighbours_A": {"Ru": [2.46, 2.47, 2.61, 2.63, 2.63, 2.65, 2.85, 2.87]}, "next_atom_beyond_those_A": 3.29, "Voronoi_volume_A3": 16.7, "Bader_charge_e": 0.06}, "top_over_its_two_ends_eV": {"r²SCAN": [1.37, 0.99]}, "top_over_the_lowest_form_eV": {"r²SCAN": 1.73}}, {"hop": 8, "between_forms": ["D", "G"], "atoms_that_move_A": [["Ru", 2.49]], "Ru_at_the_top": {"height_A": 0.28, "neighbours_A": {"Ru": [2.4, 2.5, 2.52, 2.54, 2.75, 2.98, 2.99, 2.99]}, "next_atom_beyond_those_A": 3.21, "Voronoi_volume_A3": 16.7, "Bader_charge_e": 0.06}, "top_over_its_two_ends_eV": {"r²SCAN": [1.37, 1.17]}, "top_over_the_lowest_form_eV": {"r²SCAN": 1.74}}], "lowest_route_along_[1-100]": {"hops_in_a_repeat": 15, "repeat_A": {"[1-100]": 4.68, "[11-2-6]": 0.0}, "highest_hop": 7, "migration_barrier_eV": {"r²SCAN": 1.73, "PBEsol": 1.75, "RPBE": 1.6}}, "lowest_route_along_[11-2-6]": {"hops_in_a_repeat": 24, "repeat_A": {"[1-100]": 2.34, "[11-2-6]": 4.47}, "highest_hop": 8, "migration_barrier_eV": {"r²SCAN": 1.74, "PBEsol": 1.75, "RPBE": 1.63}}}, {"defect": "Ag as an interstitial, or on a site beside an interstitial Ru atom", "not_calculated": "The learned potential put this defect's forms, and any routes that it found, over 1 eV above another's."}], "result": {"in the perfect crystal": {"carried_in_r²SCAN_by": "Ag in place of Ru, with one Ru vacancy", "activation_energy_eV": {"r²SCAN": 4.79, "PBEsol": 5.11, "RPBE": 4.45}}, "along [1-100]": {"carried_in_r²SCAN_by": "Ag in place of Ru, with one Ru vacancy", "activation_energy_eV": {"r²SCAN": 3.22, "PBEsol": 3.45, "RPBE": 2.99}}, "along [11-2-6]": {"carried_in_r²SCAN_by": "Ag in place of Ru, with one Ru vacancy", "activation_energy_eV": {"r²SCAN": 3.23, "PBEsol": 3.45, "RPBE": 3.02}}, "easiest_top_over_the_lowest_state_in_the_perfect_crystal_eV": {"r²SCAN": 2.73, "PBEsol": 2.98, "RPBE": 2.54}, "easiest_direction_less_the_perfect_crystal_eV": {"r²SCAN": -1.58, "PBEsol": -1.66, "RPBE": -1.45}, "with_the_segregation_energy_counted": {"about": "That difference plus the segregation energy is the change in the activation energy of the flux of Ag, while it's dilute and in equilibrium with the perfect crystal. A strongly bound one soon fills its sites, and then gains less.", "easiest_direction_less_the_perfect_crystal_eV": {"r²SCAN": -2.06, "PBEsol": -2.13, "RPBE": -1.91}, "agreement": "The methods agree on the sign. In r²SCAN, PBEsol and RPBE that flux has a lower activation energy along the boundary. They span 0.22 eV, or 10% of the largest."}, "log10_rates": {"about": "The common logarithm of (kT/h) exp(−E/kT), per second, with that activation energy as E. The prefactor is assumed, and entropies and correlation are left out, so it may be off by a few powers of ten.", "at_100_C": {"easiest direction": {"r²SCAN": -30.6, "PBEsol": -33.7, "RPBE": -27.5, "spread": 6.2}, "perfect crystal": {"r²SCAN": -51.8, "PBEsol": -56.1, "RPBE": -47.2, "spread": 8.9}}, "at_400_C": {"easiest direction": {"r²SCAN": -11.0, "PBEsol": -12.7, "RPBE": -9.2, "spread": 3.5}, "perfect crystal": {"r²SCAN": -22.7, "PBEsol": -25.1, "RPBE": -20.2, "spread": 4.9}}}}, "structures": {"of": "Ag in place of Ru, with one Ru vacancy, at the boundary, relaxed in r²SCAN", "cell_A": [[9.3673, 0.0, 0.0], [-4.6836, 8.9433, 0.0], [0.0, 0.0, 25.8807]], "boundary_at_z_A": 12.94, "symbols": "Ru Ru Ru Ru Ru Ru Ru Ru Ru Ru Ru Ru Ru Ru Ru Ru Ru Ru Ru Ru Ru Ru Ru Ru Ru Ru Ru Ru Ru Ru Ru Ru Ru Ru Ru Ru Ru Ru Ru Ru Ru Ru Ru Ru Ru Ru Ru Ru Ru Ru Ru Ru Ru Ru Ru Ru Ru Ru Ru Ru Ru Ru Ru Ru Ru Ru Ru Ru Ru Ru Ru Ru Ru Ru Ru Ru Ru Ru Ru Ru Ru Ru Ru Ru Ru Ru Ru Ru Ru Ru Ru Ru Ru Ru Ru Ru Ru Ru Ru Ru Ru Ru Ru Ru Ru Ru Ru Ru Ru Ru Ru Ru Ru Ru Ru Ru Ru Ru Ru Ru Ru Ru Ru Ru Ru Ru Ru Ru Ru Ru Ru Ru Ru Ru Ru Ru Ru Ru Ru Ru Ru Ru Ru Ru Ru Ru Ru Ru Ru Ru Ru Ru Ru Ru Ru Ru Ru Ru Ag", "lowest_form_A": [[2.34, 2.52, 0.0], [1.03, 0.38, 0.72], [0.16, 2.82, 1.34], [3.35, 0.81, 1.94], [1.33, 0.81, 23.94], [-0.16, 2.82, 24.54], [3.65, 0.38, 25.16], [0.0, 6.99, 0.0], [-1.31, 4.85, 0.72], [-2.18, 7.29, 1.34], [1.01, 5.28, 1.94], [-1.01, 5.28, 23.94], [-2.5, 7.29, 24.54], [1.31, 4.85, 25.16], [7.02, 2.52, 0.0], [5.72, 0.38, 0.72], [4.84, 2.82, 1.34], [8.03, 0.81, 1.94], [6.02, 0.81, 23.94], [4.53, 2.82, 24.54], [8.33, 0.38, 25.16], [4.68, 6.99, 0.0], [3.38, 4.85, 0.72], [2.5, 7.29, 1.34], [5.69, 5.28, 1.94], [3.68, 5.28, 23.94], [2.18, 7.29, 24.54], [5.99, 4.85, 25.16], [2.5, 3.23, 2.61], [0.97, 1.2, 3.25], [0.19, 3.65, 3.89], [3.31, 1.62, 4.54], [2.53, 4.06, 5.19], [0.97, 2.03, 5.84], [2.53, -0.01, 6.47], [3.32, 2.42, 7.11], [0.19, 0.39, 7.75], [0.98, 2.84, 8.4], [2.54, 0.79, 9.08], [-1.37, 3.25, 9.69], [0.17, 1.24, 10.32], [1.08, 3.64, 10.99], [2.52, 1.62, 11.62], [0.02, 1.97, 12.9], [1.33, 4.08, 13.69], [2.16, 1.65, 14.3], [-1.0, 3.68, 14.92], [-0.16, 1.25, 15.54], [1.36, 3.27, 16.2], [2.15, 0.82, 16.83], [-0.97, 2.87, 17.46], [-0.2, 0.42, 18.12], [1.36, 2.44, 18.77], [2.15, 0.0, 19.41], [-0.98, 2.04, 20.05], [2.15, 4.07, 20.69], [1.37, 1.63, 21.34], [-0.19, 3.66, 21.99], [3.71, 1.2, 22.63], [2.18, 3.23, 23.27], [0.16, 7.7, 2.61], [-1.37, 5.67, 3.25], [-2.15, 8.12, 3.89], [0.97, 6.09, 4.54], [0.19, 8.53, 5.19], [-1.37, 6.5, 5.84], [0.19, 4.47, 6.5], [0.98, 6.9, 7.11], [-2.15, 4.88, 7.76], [-1.36, 7.3, 8.4], [0.2, 5.27, 9.06], [-3.72, 7.75, 9.68], [-2.21, 5.75, 10.29], [-1.31, 8.08, 11.01], [-3.65, 8.59, 12.22], [-2.48, 6.5, 13.05], [-1.04, 8.58, 13.62], [-0.18, 6.14, 14.24], [-3.38, 8.13, 14.9], [-2.53, 5.72, 15.55], [-0.99, 7.75, 16.16], [-0.2, 5.31, 16.8], [-3.32, 7.32, 17.48], [-2.54, 4.88, 18.13], [-0.98, 6.92, 18.77], [-0.19, 4.48, 19.41], [-3.32, 6.51, 20.05], [-0.19, 8.54, 20.69], [-0.97, 6.1, 21.34], [-2.54, 8.13, 21.99], [1.37, 5.68, 22.63], [-0.16, 7.7, 23.27], [7.18, 3.23, 2.61], [5.66, 1.2, 3.25], [4.87, 3.65, 3.89], [8.0, 1.62, 4.54], [7.22, 4.06, 5.19], [5.66, 2.03, 5.83], [7.21, -0.0, 6.47], [8.0, 2.44, 7.14], [4.88, 0.38, 7.76], [5.66, 2.83, 8.4], [7.21, 0.8, 9.06], [3.35, 3.25, 9.71], [4.86, 1.2, 10.33], [5.67, 3.62, 10.97], [7.16, 1.61, 11.69], [3.37, 4.09, 12.22], [4.74, 1.95, 12.89], [5.95, 4.1, 13.62], [6.88, 1.69, 14.31], [3.68, 3.67, 14.86], [4.52, 1.25, 15.53], [6.04, 3.28, 16.2], [6.82, 0.82, 16.82], [3.71, 2.86, 17.47], [4.49, 0.41, 18.12], [6.05, 2.44, 18.77], [6.84, 0.0, 19.41], [3.71, 2.04, 20.04], [6.84, 4.07, 20.69], [6.05, 1.63, 21.34], [4.49, 3.66, 21.99], [8.39, 1.2, 22.63], [6.87, 3.23, 23.27], [4.84, 7.7, 2.61], [3.31, 5.67, 3.25], [2.53, 8.12, 3.89], [5.66, 6.09, 4.54], [4.87, 8.53, 5.19], [3.32, 6.5, 5.83], [4.87, 4.46, 6.47], [5.66, 6.9, 7.11], [2.54, 4.87, 7.75], [3.32, 7.31, 8.39], [4.87, 5.29, 9.07], [0.98, 7.72, 9.72], [2.52, 5.7, 10.31], [3.34, 8.12, 10.99], [4.88, 6.11, 11.58], [1.01, 8.52, 12.18], [2.24, 6.4, 12.9], [3.61, 8.57, 13.63], [4.47, 6.13, 14.23], [1.32, 8.14, 14.87], [2.16, 5.72, 15.55], [3.69, 7.75, 16.17], [4.48, 5.3, 16.81], [1.36, 7.33, 17.47], [2.15, 4.88, 18.13], [3.7, 6.92, 18.77], [4.5, 4.48, 19.4], [1.36, 6.51, 20.04], [4.49, 8.54, 20.69], [3.71, 6.1, 21.34], [2.15, 8.13, 21.99], [6.05, 5.67, 22.63], [4.52, 7.7, 23.27], [-1.1, 4.35, 12.25]], "top_of_the_easiest_route_A": [[2.34, 2.52, 0.0], [1.03, 0.38, 0.72], [0.16, 2.82, 1.34], [3.35, 0.81, 1.94], [1.33, 0.81, 23.94], [-0.16, 2.82, 24.54], [3.65, 0.38, 25.16], [0.0, 6.99, 0.0], [-1.31, 4.85, 0.72], [-2.18, 7.29, 1.34], [1.01, 5.28, 1.94], [-1.01, 5.28, 23.94], [-2.5, 7.29, 24.54], [1.31, 4.85, 25.16], [7.02, 2.52, 0.0], [5.72, 0.38, 0.72], [4.84, 2.82, 1.34], [8.03, 0.81, 1.94], [6.02, 0.81, 23.94], [4.53, 2.82, 24.54], [8.33, 0.38, 25.16], [4.68, 6.99, 0.0], [3.38, 4.85, 0.72], [2.5, 7.29, 1.34], [5.69, 5.28, 1.94], [3.68, 5.28, 23.94], [2.18, 7.29, 24.54], [5.99, 4.85, 25.16], [2.5, 3.23, 2.61], [0.98, 1.2, 3.24], [0.2, 3.65, 3.89], [3.32, 1.62, 4.54], [2.54, 4.07, 5.19], [0.98, 2.04, 5.85], [2.54, 0.0, 6.47], [3.33, 2.43, 7.11], [0.21, 0.41, 7.76], [0.99, 2.85, 8.38], [2.56, 0.82, 9.06], [-1.36, 3.28, 9.66], [0.18, 1.22, 10.34], [2.57, 1.57, 11.6], [-1.36, 4.13, 12.24], [-0.08, 1.96, 13.01], [1.32, 4.14, 13.72], [2.15, 1.65, 14.26], [-0.99, 3.72, 14.84], [-0.19, 1.25, 15.55], [1.34, 3.26, 16.18], [2.14, 0.82, 16.83], [-1.0, 2.84, 17.48], [-0.21, 0.4, 18.13], [1.36, 2.43, 18.77], [2.14, -0.01, 19.41], [-0.98, 2.03, 20.04], [2.14, 4.06, 20.69], [1.36, 1.62, 21.34], [-0.2, 3.65, 21.99], [3.7, 1.2, 22.63], [2.18, 3.23, 23.27], [0.16, 7.7, 2.61], [-1.36, 5.67, 3.25], [-2.14, 8.13, 3.89], [0.98, 6.1, 4.54], [0.2, 8.54, 5.19], [-1.36, 6.51, 5.84], [0.2, 4.49, 6.5], [1.0, 6.92, 7.1], [-2.14, 4.89, 7.75], [-1.35, 7.33, 8.41], [0.21, 5.34, 9.01], [-3.68, 7.75, 9.7], [-2.12, 5.72, 10.33], [-1.25, 8.07, 11.07], [-3.66, 8.6, 12.25], [-2.46, 6.45, 13.06], [-1.04, 8.56, 13.68], [-0.01, 6.29, 12.92], [-3.38, 8.13, 14.92], [-2.55, 5.69, 15.58], [-1.0, 7.72, 16.16], [-0.22, 5.28, 16.83], [-3.34, 7.32, 17.49], [-2.56, 4.87, 18.14], [-1.0, 6.9, 18.78], [-0.2, 4.47, 19.38], [-3.33, 6.5, 20.05], [-0.2, 8.53, 20.69], [-0.98, 6.09, 21.34], [-2.54, 8.12, 21.99], [1.36, 5.67, 22.63], [-0.16, 7.7, 23.27], [7.19, 3.23, 2.61], [5.66, 1.2, 3.25], [4.88, 3.66, 3.89], [8.0, 1.63, 4.54], [7.22, 4.07, 5.19], [5.67, 2.04, 5.83], [7.22, 0.0, 6.46], [8.01, 2.44, 7.11], [4.89, 0.4, 7.76], [5.67, 2.85, 8.43], [7.23, 0.82, 9.05], [3.35, 3.26, 9.69], [4.86, 1.22, 10.35], [5.7, 3.66, 10.99], [7.24, 1.67, 11.57], [3.48, 4.11, 12.26], [4.66, 1.95, 12.98], [5.96, 4.07, 13.66], [6.87, 1.64, 14.27], [3.66, 3.64, 14.91], [4.5, 1.2, 15.54], [6.03, 3.25, 16.19], [6.81, 0.8, 16.81], [3.7, 2.84, 17.48], [4.47, 0.39, 18.12], [6.03, 2.42, 18.77], [6.82, -0.01, 19.4], [3.7, 2.03, 20.05], [6.82, 4.06, 20.69], [6.05, 1.62, 21.34], [4.49, 3.65, 21.99], [8.39, 1.2, 22.63], [6.86, 3.23, 23.27], [4.84, 7.7, 2.61], [3.32, 5.67, 3.25], [2.54, 8.13, 3.89], [5.66, 6.1, 4.54], [4.88, 8.54, 5.19], [3.33, 6.5, 5.83], [4.88, 4.48, 6.47], [5.67, 6.92, 7.11], [2.56, 4.87, 7.75], [3.34, 7.33, 8.39], [4.9, 5.3, 9.08], [0.99, 7.74, 9.73], [2.58, 5.76, 10.28], [3.37, 8.14, 10.98], [4.9, 6.13, 11.6], [1.05, 8.59, 12.22], [2.45, 6.43, 12.82], [3.63, 8.56, 13.66], [4.46, 6.09, 14.28], [1.25, 8.03, 14.82], [2.13, 5.7, 15.57], [3.68, 7.73, 16.19], [4.48, 5.28, 16.81], [1.34, 7.3, 17.47], [2.14, 4.87, 18.12], [3.69, 6.91, 18.77], [4.49, 4.46, 19.41], [1.36, 6.5, 20.04], [4.48, 8.53, 20.69], [3.7, 6.09, 21.34], [2.14, 8.12, 21.99], [6.05, 5.67, 22.63], [4.52, 7.7, 23.27], [1.0, 3.76, 11.06]]}, "run_times": ["search for forms and paths on the learned potential PET-MAD, 16 runs (95 to 160 atoms): 2 to 2,377 s each on 8 vCPUs (AMD EPYC, Intel Xeon).", "search for forms and paths on the learned potential PET-MAD, 2 runs (159 to 161 atoms): 1,897 to 6,339 s each on 16 vCPUs (Intel Xeon).", "force constants on the learned potential PET-MAD, from which DFT's optimiser starts, 23 runs (159 to 160 atoms): 46 to 233 s each on 8 vCPUs (AMD EPYC, Intel Xeon).", "r²SCAN relaxations of forms, paths and saddles in the DFT code, 25 runs (159 to 160 atoms): 15 to 240 s each on one H100.", "r²SCAN single point, with a search for lower electronic states, in the DFT code, 19 runs (159 to 160 atoms): 57 to 81 s each on one H100.", "PBEsol stresses of the perfect crystal, for its lattice, in the DFT code (2 atoms): 13 s on 16 vCPUs (AMD EPYC).", "PBEsol single point, with a search for lower electronic states, in the DFT code, 8 runs (159 to 160 atoms): 27 to 42 s each on one H100.", "RPBE stresses of the perfect crystal, for its lattice, in the DFT code (2 atoms): 13 s on 16 vCPUs (AMD EPYC).", "RPBE single point, with a search for lower electronic states, in the DFT code, 9 runs (159 to 160 atoms): 28 to 43 s each on one H100.", "PBEsol single point, with a search for lower electronic states, in the DFT code (160 atoms): 29 s on one H200.", "r²SCAN relaxations of forms, paths and saddles in the DFT code, 7 runs (95 to 96 atoms): 186 to 672 s each on 8 vCPUs (AMD EPYC 9755).", "r²SCAN single point, with a search for lower electronic states, in the DFT code, 8 runs (95 to 96 atoms): 676 to 1,544 s each on 8 vCPUs (AMD EPYC, AMD EPYC 9755, Intel Xeon).", "PBEsol single point, with a search for lower electronic states, in the DFT code, 5 runs (95 to 96 atoms): 238 to 544 s each on 8 vCPUs (AMD EPYC, AMD EPYC 9755).", "RPBE single point, with a search for lower electronic states, in the DFT code, 5 runs (95 to 96 atoms): 251 to 894 s each on 8 vCPUs (AMD EPYC, AMD EPYC 9755, Intel Xeon)."]}